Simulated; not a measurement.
{"material": "Pnma LaAsTe(001) on Fm-3m CaS(100)", "family": "junctions of semiconductors and insulators", "design": {"substrate": "CaS", "film": "LaAsTe", "fit": 1}, "method": "One abrupt interface between two stoichiometric slabs in vacuum, at 0 K, with the film strained to the substrate. Indices are on the axes of each space group's standard setting. Each crystal was relaxed beforehand in r²SCAN+rVV10 in VASP. The learned potential PET-MAD ranked its faces and endings, and with D3 chose the arrangement, and but for magnetic metals and some other magnets set the film's thinning and inner displacements and each slab's far face, which DFT holds as they are. r²SCAN+rVV10 in our DFT code (PAW, 480 eV, dipole correction) relaxed up to 6 Å on each side of the interface, and the same atoms of each slab alone, for up to three pairs of endings. The values are those of the pair with the highest work of separation less the cost of its two cuts, which is the potential's less what the bare slabs gain in DFT. Band edges are those of the unstrained bulk crystals in HSE06, plus any spin–orbit shift from r²SCAN in VASP, lined up by the atoms' potentials in each slab's middle, and followed to the interface along any field there.", "check_against_measurements": {"summary": "The valence offsets were compared with published measurements on 103 pairs, whatever face was measured, and the conduction offsets on 40, many of them derived from measured gaps. They were 0.91 and 0.93 eV off (root mean square). Half of the valence offsets were within 0.38 eV, but 19 missed by over 1 eV, and the worst by 3.9 eV. Sorted afterwards, those with a face that is said to be made neutral by a partly filled plane, or with a warning of a field, did no better than predicting no change, and those with a gap of over 6 eV were about 1.2 eV off. The work and the dipole are unchecked. About a fifth of the library was added after this comparison: most of its magnets, ordered alloys and semimetals, every crystal of over 24 atoms, and those with Pr, Nd or a noble gas.", "properties": {"valence offset": {"bar": "missed, with a mean error in a change of 0.92 eV, against a bar of 0.35 and 1.76 for predicting no change", "least_change_taken_as_resolved": "0.95 eV"}, "conduction offset": {"bar": "missed, with a mean error in a change of 0.70 eV, against a bar of 0.35 and 1.42 for predicting no change", "least_change_taken_as_resolved": "0.95 eV"}}}, "known_limit": "Our DFT code often warns that a k-mesh, which is shifted off Γ, lacks the crystal's symmetry. For 107 bulk crystals with that warning, the HSE06 gaps were within 0.1 eV of VASP's. Its effect on the slabs is untested.", "warnings": ["Spin–orbit coupling may close or invert LaAsTe's gap, which these edges don't allow for, so they may be out by a few tenths of an eV.", "Nothing tests how far the two crystals would react in time, or whether this interface could be grown. Other faces, endings or oxygen contents can give very different values."], "substrate": {"formula": "CaS", "space_group": "Fm-3m", "lattice_lengths_A": [5.684, 5.684, 5.684], "face": "(100)", "cells_in_the_ending": 1, "outer_planes_before_relaxing": "CaS, CaS at 2.8 Å", "on_the_relaxed_bare_face": "each element's outermost atom lies at a depth of 0.0 Å for S and 0.1 Å for Ca", "hse06_gap_eV": 3.4, "r2scan_rvv10_gap_without_spin_orbit_coupling_eV": 2.75, "spin_orbit_coupling_included": false, "bare_ionisation_energy_eV": 5.45, "bare_electron_affinity_eV": 2.06}, "film": {"formula": "LaAsTe", "space_group": "Pnma", "lattice_lengths_A": [7.898, 4.183, 10.36], "face": "(001)", "cells_in_the_ending": 1, "outer_planes_before_relaxing": "LaTe, As at 1.2 Å, As at 2.0 Å", "on_the_relaxed_bare_face": "each element's outermost atom lies at a depth of 0.0 Å for Te, 0.5 Å for La and 1.2 Å for As", "note": "The lattice lengths are the unstrained crystal's, and the bare levels the strained film's.", "hse06_gap_eV": 0.46, "r2scan_rvv10_gap_without_spin_orbit_coupling_eV": 0.27, "spin_orbit_coupling_included": true, "bare_ionisation_energy_eV": 4.14, "bare_electron_affinity_eV": 3.68}, "fit": "1 cell of LaAsTe(001) on 2 of CaS(100), with [010] along [011], in 32.3 Å² and 58 atoms; the film is strained by +1.8% and −3.9% in the plane and +0.7% along its normal", "values": {"valence_offset_eV": 2.05, "conduction_offset_eV": -0.89, "work_of_separation_J_per_m2": 0.8, "shortest_distance_across_A": 2.97, "interface_dipole_eV": 0.73, "alignment": "straddling (type I), with the lower conduction edge in LaAsTe and the higher valence edge in LaAsTe"}, "standard_errors": {}, "definitions": {"valence_offset_eV": "The film's valence edge less the substrate's.", "conduction_offset_eV": "The film's conduction edge less the substrate's.", "work_of_separation_J_per_m2": "The energy to part the interface into two relaxed slabs, with the film still strained.", "shortest_distance_across_A": "The shortest distance between an atom of the substrate and one of the film.", "interface_dipole_eV": "How far joining raises the film's levels against the substrate's, from where a common vacuum level puts them."}, "search": ["the learned potential PET-MAD, with D3's dispersion, relaxed 32 placings, and has a work of separation of 0.86 J/m² for this one", "CaS ends, before relaxing and in one cell of its face, in CaS, CaS at 2.8 Å", "LaAsTe ends, before relaxing and in one cell of its face, in LaTe, As at 1.2 Å, As at 2.0 Å"], "other_endings": [], "bonding": "shortest distance across 2.97 Å (La–S, the film's atom first); contacts within 1.17 times their covalent radii and 0.7 Å of both atoms' shortest: La–S 3.1 per nm² at 2.97 Å, Te–Ca 3.1 per nm² at 3.09 Å", "structure": {"cell_A": [[4.019, 0.0, 0.0], [0.0, 8.039, 0.0], [0.0, 0.0, 57.6]], "symbols": "Ca S Ca S Ca S Ca S Ca S Ca S Ca S Ca S Ca S Ca S Ca S Ca S Ca S Ca S La Te As As Te La La Te As As Te La La Te As As Te La La Te As As Te La La Te As As Te La", "substrate_atoms": 28, "positions_from_the_learned_potential_A": [[0.0, 8.04, 6.76], [2.01, 2.01, 6.68], [2.01, 2.01, 9.52], [0.0, 8.04, 9.55], [0.0, 0.0, 12.38], [2.01, 2.01, 12.38], [2.01, 2.01, 15.22], [0.0, 0.0, 15.22], [0.0, 0.0, 18.06], [2.01, 2.01, 18.06], [2.01, 2.02, 20.92], [0.0, 0.04, 20.9], [0.0, 7.94, 23.69], [2.01, 2.05, 23.97], [0.0, 4.02, 6.76], [2.01, 6.03, 6.68], [2.01, 6.03, 9.52], [0.0, 4.02, 9.55], [0.0, 4.02, 12.38], [2.01, 6.03, 12.38], [2.01, 6.03, 15.22], [0.0, 4.02, 15.22], [0.0, 4.02, 18.06], [2.01, 6.03, 18.06], [2.01, 6.02, 20.87], [0.0, 3.99, 20.92], [0.0, 4.15, 23.75], [2.01, 6.01, 23.58], [0.02, 6.53, 50.34], [2.02, 0.74, 50.92], [0.02, 3.48, 49.71], [2.03, 4.74, 48.74], [0.02, 7.48, 47.39], [2.03, 1.91, 47.64], [2.03, 5.85, 45.53], [0.02, 3.32, 45.5], [2.03, 0.68, 44.35], [0.02, 7.43, 43.49], [2.03, 4.8, 42.34], [0.02, 2.27, 42.32], [0.02, 6.3, 40.31], [2.03, 0.78, 40.29], [0.02, 3.42, 39.15], [2.03, 4.7, 38.28], [0.02, 7.34, 37.13], [2.03, 1.83, 37.1], [2.03, 5.85, 35.1], [0.02, 3.32, 35.07], [2.03, 0.68, 33.92], [0.02, 7.43, 33.06], [2.03, 4.8, 31.91], [0.02, 2.27, 31.89], [0.02, 6.25, 29.8], [2.03, 0.7, 29.99], [0.02, 3.39, 28.65], [2.03, 4.69, 27.7], [0.02, 7.36, 26.7], [2.04, 1.7, 26.92]], "relaxed_positions_A": [[0.0, 8.04, 6.76], [2.01, 2.01, 6.68], [2.01, 2.01, 9.52], [0.0, 8.04, 9.55], [0.0, 0.0, 12.38], [2.01, 2.01, 12.38], [2.01, 2.01, 15.22], [0.0, 0.0, 15.22], [0.0, 0.0, 18.06], [2.01, 2.01, 18.06], [2.01, 2.02, 20.92], [0.0, 0.03, 20.89], [0.0, 7.94, 23.7], [2.01, 2.04, 23.95], [0.0, 4.02, 6.76], [2.01, 6.03, 6.68], [2.01, 6.03, 9.52], [0.0, 4.02, 9.55], [0.0, 4.02, 12.38], [2.01, 6.03, 12.38], [2.01, 6.03, 15.22], [0.0, 4.02, 15.22], [0.0, 4.02, 18.06], [2.01, 6.03, 18.06], [2.01, 6.03, 20.86], [0.0, 3.99, 20.91], [0.0, 4.14, 23.74], [2.01, 6.01, 23.58], [0.02, 6.52, 50.37], [2.02, 0.72, 50.96], [0.01, 3.47, 49.74], [2.02, 4.73, 48.78], [0.01, 7.47, 47.43], [2.02, 1.89, 47.68], [2.02, 5.83, 45.57], [0.01, 3.31, 45.54], [2.03, 0.67, 44.39], [0.02, 7.42, 43.52], [2.03, 4.79, 42.38], [0.02, 2.26, 42.36], [0.02, 6.28, 40.35], [2.03, 0.77, 40.32], [0.01, 3.4, 39.18], [2.03, 4.69, 38.31], [0.01, 7.33, 37.16], [2.02, 1.82, 37.13], [2.02, 5.83, 35.14], [0.01, 3.31, 35.11], [2.03, 0.67, 33.96], [0.02, 7.42, 33.09], [2.03, 4.79, 31.95], [0.02, 2.26, 31.92], [0.02, 6.24, 29.87], [2.03, 0.7, 29.98], [0.02, 3.35, 28.72], [2.03, 4.71, 27.75], [0.02, 7.35, 26.73], [2.02, 1.69, 26.9]], "largest_force_eV_per_A": 0.024}, "run_times": ["structure search with the learned potential PET-MAD and D3 (58 atoms): 120 s on 16 vCPUs (AMD EPYC).", "r²SCAN+rVV10 potentials and edges of a bulk crystal in our DFT code, 2 runs (2 to 12 atoms): 4 to 10 s each on 16 vCPUs (AMD EPYC, Intel Xeon).", "HSE06 band edges of a bulk crystal in our DFT code, 2 runs (2 to 12 atoms): 10 to 24 s each on 16 vCPUs (AMD EPYC, Intel Xeon).", "r²SCAN+rVV10 relaxation of a slab in our DFT code, 3 runs (28 to 58 atoms): 21 to 223 s each on 16 vCPUs (AMD EPYC, Intel Xeon).", "r²SCAN+rVV10 single point of a slab in our DFT code, 3 runs (28 to 58 atoms): 16 to 62 s each on 16 vCPUs (AMD EPYC, Intel Xeon)."]}